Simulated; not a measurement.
{"material": "I4/mcm Cr₅B₃(001) on P4/nmm WO₃(001)", "family": "metals on semiconductors and insulators", "design": {"substrate": "WO3", "film": "Cr5B3", "fit": 1}, "method": "One abrupt interface between two stoichiometric slabs in vacuum, at 0 K, with the film strained to the substrate. Indices are on the axes of each space group's standard setting. Each crystal was relaxed beforehand in r²SCAN+rVV10 in VASP. The learned potential PET-MAD ranked its faces and endings, and with D3 chose the arrangement, and but for magnetic metals and some other magnets set the film's thinning and inner displacements and each slab's far face, which DFT holds as they are. r²SCAN+rVV10 in our DFT code (PAW, 480 eV, dipole correction) relaxed up to 6 Å on each side of the interface, and the same atoms of each slab alone, for up to three pairs of endings. The values are those of the pair with the highest work of separation less the cost of its two cuts, which is the potential's less what the bare slabs gain in DFT. Band edges are those of the unstrained bulk crystals in HSE06, plus any spin–orbit shift from r²SCAN in VASP, lined up by the atoms' potentials in each slab's middle, and followed to the interface along any field there.", "check_against_measurements": {"summary": "The barriers were compared with published measurements on 249 pairs, whatever face was measured and with a pair's two barriers related by its measured gap, and were 0.45 eV off for electrons and 0.53 for holes (root mean square), with the largest misses on wide gaps. Their differences between two substrates under one metal beat predicting none, though for electrons only narrowly without the gaps of over 5 eV, but those between two metals on one substrate didn't: they were 0.44 eV off against 0.38, though 70% of those measured at 0.2 eV or more had the right sign. The works were compared with those of 62 pairs, mostly from liquid drops on ceramics or glass and then raised by 28% (the median by which the solid metals' calculated surface energies exceed their liquids' measured surface tensions), and were 0.76 J/m² too high on average, most of all on nitrides, SiC and diamond, and their differences were worse than predicting none (1.04 against 0.54 J/m²). The dipole is unchecked. Where two metals' barriers were calculated to differ by 0.65 eV or more, the measured difference was typically a third of that, so a ranking of metals is the calculation's, and may not hold in real contacts. The 25 electron barriers that were calculated at 0.6 eV or less, with 1.5 eV or more for holes, were 0.5 eV too low on average. About a fifth of the library was added after this comparison: most of its magnets, ordered alloys and semimetals, every crystal of over 24 atoms, and those with Pr, Nd or a noble gas. Eleven electron barriers with those metals, seven of them Cr's, were then 0.77 eV off, or 0.43 without Cr on BN, which was 2.2 eV too low. Three more were stopped unfinished.", "properties": {"electron barrier": {"bar": "missed, with an error in a change of substrate of 0.63 eV, against a bar of 0.40 and 1.31 for predicting no change", "least_change_taken_as_resolved": "0.65 eV"}, "hole barrier": {"bar": "missed, with an error in a change of substrate of 0.80 eV, against a bar of 0.40 and 1.71 for predicting no change", "least_change_taken_as_resolved": "0.8 eV"}}, "failed": {"a barrier's change between two metals on one substrate": "an error of 0.44 eV, against a bar of 0.40 and 0.38 for predicting no change", "work of separation": "an error in a change of 1.04 J/m², against a bar of 0.45 and 0.54 for predicting no change"}}, "known_limit": "Against measurements of liquid metals on crystals with a gap, this method's works of separation did worse than predicting no change. They are those of ideal, clean faces, and can be many times the measured ones, above all on diamond, SiC and nitrides.", "warnings": ["Nothing tests how far the two crystals would react in time, or whether this interface could be grown. Other faces, endings or oxygen contents can give very different values."], "caution": "Some of these results are doubtful; see the notes after them.", "substrate": {"formula": "WO3", "space_group": "P4/nmm", "lattice_lengths_A": [5.302, 5.302, 3.92], "face": "(001)", "cells_in_the_ending": 1, "outer_planes_before_relaxing": "O, WO₄ at 2.0 Å, W at 2.3 Å (the cut goes through a plane of O₂, and leaves it partly filled, with O)", "on_the_relaxed_bare_face": "each element's outermost atom lies at a depth of 0.0 Å for O and 1.7 Å for W", "hse06_gap_eV": 1.66, "r2scan_rvv10_gap_without_spin_orbit_coupling_eV": 0.94, "spin_orbit_coupling_included": true, "bare_ionisation_energy_eV": 8.55, "bare_electron_affinity_eV": 6.88}, "film": {"formula": "Cr5B3", "space_group": "I4/mcm", "lattice_lengths_A": [5.404, 5.404, 9.836], "face": "(001)", "cells_in_the_ending": 1, "outer_planes_before_relaxing": "Cr₄, Cr₂B₄ at 1.4 Å, Cr₄ at 2.9 Å", "on_the_relaxed_bare_face": "each element's outermost atom lies at a depth of 0.0 Å for Cr and 1.4 Å for B", "note": "The lattice lengths are the unstrained crystal's, and the bare levels the strained film's.", "bare_work_function_eV": 4.47}, "fit": "1 cell of Cr₅B₃(001) on 1 of WO₃(001), with [010] along [100], in 28.1 Å² and 96 atoms; the film is strained by −1.9% and −1.9% in the plane and +1.4% along its normal", "values": {"electron_barrier_eV": -1.11, "hole_barrier_eV": 2.78, "work_of_separation_J_per_m2": 3.18, "shortest_distance_across_A": 1.91, "interface_dipole_eV": -1.3}, "standard_errors": {"electron_barrier_eV": 1.11, "hole_barrier_eV": 1.11, "interface_dipole_eV": 1.11}, "definitions": {"electron_barrier_eV": "The substrate's conduction edge less the Fermi level.", "hole_barrier_eV": "The Fermi level less the substrate's valence edge.", "work_of_separation_J_per_m2": "The energy to part the interface into two relaxed slabs, with the film still strained.", "shortest_distance_across_A": "The shortest distance between an atom of the substrate and one of the film.", "interface_dipole_eV": "How far joining raises the film's levels against the substrate's, from where a common vacuum level puts them.", "standard_errors": "Rough allowances for tied endings, a field in a slab, charge in r²SCAN's bands or a semimetal's gap on the k-mesh. They aren't statistical, and leave out the method's own error."}, "search": ["the learned potential PET-MAD, with D3's dispersion, relaxed 30 placings of 3 pairs of endings, and has a work of separation of 3.72 J/m² for this one", "WO₃ ends, before relaxing and in one cell of its face, in O, WO₄ at 2.0 Å, W at 2.3 Å (the cut goes through a plane of O₂, and leaves it partly filled, with O)", "Cr₅B₃ ends, before relaxing and in one cell of its face, in Cr₄, Cr₂B₄ at 1.4 Å, Cr₄ at 2.9 Å"], "other_endings": ["in the same DFT with Cr₅B₃ ending in B, Cr₄ at 1.0 Å, Cr₂B₄ at 2.5 Å (the cut goes through a plane of B₂, and leaves it partly filled, with B), which ranks 1.00 J/m² behind: electron barrier −1.11 eV, hole barrier 2.78 eV, dipole −0.76 eV and work of separation 2.25 J/m², with a bare work function of 5.01 eV for Cr₅B₃ and Cr–O nearest across (its joined cell's furthest atom, of B, moved 0.69 Å; less sure, for charge in r²SCAN's own bands and a negative barrier)"], "bonding": "shortest distance across 1.91 Å (Cr–O, the film's atom first); contacts within 1.17 times their covalent radii and 0.7 Å of both atoms' shortest: Cr–O 32.0 per nm² at 1.91–2.02 Å", "structure": {"cell_A": [[5.302, 0.0, 0.0], [0.0, 5.302, 0.0], [0.0, 0.0, 51.2]], "symbols": "O W O O O O W O O W O O O O W O O W O O O O W O O W O O O O W O O W O O O O W O O W O O O O W O B B Cr Cr Cr Cr Cr Cr B B B B Cr Cr Cr Cr B B Cr Cr Cr Cr Cr Cr B B B B Cr Cr Cr Cr B B Cr Cr Cr Cr Cr Cr B B B B Cr Cr Cr Cr", "substrate_atoms": 48, "positions_from_the_learned_potential_A": [[5.3, 2.65, 6.88], [0.01, 2.65, 8.56], [3.95, 1.3, 8.84], [1.35, 1.3, 8.84], [1.35, 4.01, 8.83], [3.94, 4.0, 8.83], [2.66, 0.0, 9.25], [5.3, 2.66, 10.89], [2.65, 5.3, 10.97], [0.0, 2.65, 12.64], [3.98, 1.33, 12.9], [1.33, 1.33, 12.9], [1.33, 3.98, 12.9], [3.98, 3.98, 12.9], [2.65, 0.0, 13.15], [0.0, 2.65, 14.81], [2.65, 0.0, 14.91], [0.0, 2.65, 16.56], [3.98, 1.33, 16.82], [1.33, 1.33, 16.82], [1.33, 3.98, 16.82], [3.98, 3.98, 16.82], [2.65, 0.0, 17.07], [0.0, 2.65, 18.73], [2.65, 0.0, 18.83], [0.0, 2.65, 20.48], [3.98, 1.33, 20.74], [1.33, 1.33, 20.74], [1.33, 3.98, 20.74], [3.98, 3.98, 20.74], [2.65, 0.0, 20.99], [0.0, 2.65, 22.65], [2.65, 0.0, 22.75], [0.0, 2.65, 24.4], [3.98, 1.33, 24.66], [1.33, 1.33, 24.66], [1.33, 3.98, 24.66], [3.98, 3.98, 24.66], [2.65, 0.0, 24.64], [0.0, 2.65, 26.93], [2.66, 5.3, 26.6], [0.0, 2.64, 28.72], [4.27, 0.95, 28.82], [1.69, 1.6, 28.82], [1.03, 4.33, 28.82], [3.61, 3.67, 28.82], [2.65, 5.29, 28.35], [2.65, 5.29, 30.45], [0.0, 2.65, 44.32], [2.65, 5.3, 44.32], [0.94, 4.35, 43.7], [3.6, 3.59, 43.7], [4.36, 0.94, 43.7], [1.71, 1.7, 43.7], [2.65, 5.3, 42.14], [0.0, 2.64, 42.14], [3.27, 2.03, 42.26], [2.03, 3.26, 42.26], [0.62, 0.61, 42.26], [4.69, 4.68, 42.26], [4.4, 0.9, 40.75], [1.75, 1.74, 40.75], [0.91, 4.39, 40.75], [3.56, 3.55, 40.75], [2.65, 5.3, 39.73], [0.0, 2.64, 39.73], [3.56, 1.74, 38.7], [0.91, 0.9, 38.69], [1.75, 3.55, 38.7], [4.4, 4.39, 38.69], [0.0, 2.64, 37.23], [2.65, 5.29, 37.23], [0.63, 4.67, 37.23], [4.68, 0.62, 37.23], [3.28, 3.27, 37.23], [2.03, 2.01, 37.23], [1.75, 3.55, 35.77], [4.4, 4.39, 35.77], [3.56, 1.74, 35.77], [0.91, 0.9, 35.77], [0.0, 2.64, 34.75], [2.65, 5.29, 34.74], [0.91, 4.39, 33.73], [3.56, 3.55, 33.73], [4.4, 0.9, 33.73], [1.75, 1.74, 33.73], [2.66, 5.3, 32.36], [0.0, 2.64, 32.2], [3.28, 2.04, 32.24], [2.03, 3.25, 32.24], [0.61, 0.62, 32.24], [4.7, 4.66, 32.24], [4.38, 0.94, 30.79], [1.7, 1.72, 30.79], [0.92, 4.34, 30.79], [3.6, 3.56, 30.79]], "relaxed_positions_A": [[5.3, 2.65, 6.88], [0.01, 2.65, 8.56], [3.95, 1.3, 8.84], [1.35, 1.3, 8.84], [1.35, 4.01, 8.83], [3.94, 4.0, 8.83], [2.66, 0.0, 9.25], [5.3, 2.66, 10.89], [2.65, 5.3, 10.97], [0.0, 2.65, 12.64], [3.98, 1.33, 12.9], [1.33, 1.33, 12.9], [1.33, 3.98, 12.9], [3.98, 3.98, 12.9], [2.65, 0.0, 13.15], [0.0, 2.65, 14.81], [2.65, 0.0, 14.91], [0.0, 2.65, 16.56], [3.98, 1.33, 16.82], [1.33, 1.33, 16.82], [1.33, 3.98, 16.82], [3.98, 3.98, 16.82], [2.65, 0.0, 17.07], [0.0, 2.65, 18.73], [2.65, 0.0, 18.83], [0.0, 2.65, 20.48], [3.98, 1.33, 20.74], [1.33, 1.33, 20.74], [1.33, 3.98, 20.74], [3.98, 3.98, 20.74], [2.65, 0.0, 20.99], [0.0, 2.65, 22.65], [2.65, 0.0, 22.75], [0.0, 2.65, 24.4], [3.98, 1.33, 24.66], [1.33, 1.33, 24.66], [1.33, 3.98, 24.66], [3.98, 3.98, 24.66], [2.65, 0.0, 24.64], [0.0, 2.65, 26.84], [2.65, 5.3, 26.62], [0.0, 2.65, 28.63], [4.27, 0.98, 28.79], [1.67, 1.61, 28.79], [1.03, 4.31, 28.79], [3.64, 3.68, 28.79], [2.65, 5.3, 28.36], [2.65, 5.3, 30.45], [0.0, 2.65, 44.35], [2.65, 5.3, 44.35], [0.94, 4.36, 43.73], [3.59, 3.59, 43.73], [4.36, 0.94, 43.73], [1.71, 1.7, 43.73], [2.65, 5.3, 42.17], [0.0, 2.65, 42.17], [3.27, 2.03, 42.29], [2.03, 3.26, 42.29], [0.62, 0.61, 42.29], [4.69, 4.68, 42.29], [4.4, 0.9, 40.78], [1.75, 1.74, 40.78], [0.91, 4.39, 40.78], [3.56, 3.55, 40.78], [2.65, 5.3, 39.76], [0.0, 2.65, 39.76], [3.56, 1.74, 38.73], [0.91, 0.9, 38.72], [1.75, 3.55, 38.73], [4.4, 4.39, 38.72], [0.0, 2.65, 37.26], [2.65, 5.3, 37.26], [0.63, 4.67, 37.26], [4.68, 0.62, 37.26], [3.28, 3.27, 37.26], [2.03, 2.02, 37.26], [1.75, 3.55, 35.8], [4.4, 4.39, 35.8], [3.56, 1.74, 35.8], [0.91, 0.9, 35.8], [0.0, 2.65, 34.77], [2.65, 5.3, 34.78], [0.9, 4.4, 33.74], [3.54, 3.54, 33.74], [4.41, 0.89, 33.74], [1.76, 1.75, 33.74], [2.65, 5.3, 32.36], [0.0, 2.65, 32.3], [3.28, 2.04, 32.23], [2.03, 3.25, 32.23], [0.61, 0.62, 32.23], [4.7, 4.67, 32.23], [4.38, 0.97, 30.81], [1.67, 1.72, 30.81], [0.93, 4.32, 30.8], [3.63, 3.57, 30.8]], "largest_force_eV_per_A": 0.069}, "notes_on_the_results": {"warnings": ["Alone, the slab of WO₃ carries a field, by which its bare levels were moved 0.13 eV.", "WO₃'s bare levels, and so the dipole, are those of its partly filled plane, and may be far from a real surface's. So may the line-up, where the crystals hardly bond.", "The Fermi level has reached r²SCAN's own conduction band, whose carriers hold it back, so the barriers are less sure. The edges are read just behind the relaxed atoms.", "A negative barrier's size isn't reliable, since the edges were corrected after the charge had settled, and the k-mesh misses the band's extremum. It means that there is little or no barrier, and that the other is about the gap."]}, "run_times": ["structure search with the learned potential PET-MAD and D3 (96 atoms): 278 s on 16 vCPUs (AMD EPYC).", "r²SCAN+rVV10 potentials and edges of a bulk crystal in our DFT code (8 atoms): 8 s on 16 vCPUs (Intel Xeon).", "HSE06 band edges of a bulk crystal in our DFT code (8 atoms): 5 s on 16 vCPUs (AMD EPYC).", "r²SCAN+rVV10 relaxation of a slab in our DFT code, 5 runs (48 to 96 atoms): 65 to 194 s each on 16 vCPUs (AMD EPYC).", "r²SCAN+rVV10 single point of a slab in our DFT code, 5 runs (48 to 96 atoms): 32 to 185 s each on 16 vCPUs (AMD EPYC)."]}